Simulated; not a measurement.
{"formula": "RbCr3Se3", "space_group": "P6_3/m", "property": "Bader charges", "method": {"name": "r²SCAN, with Bader's analysis of the density", "program": "our DFT code", "known_error": "In our tests on over 100 crystals, our DFT code's and VASP's mean charges of an element differed by 0.01 e in the median, and by about 0.3 e at most, in perchlorates, where our DFT code's match a calculation with all the electrons."}, "notes": ["A Bader charge is not an oxidation state: in a salt it's usually smaller, and in an alloy it also counts how the atoms share the space.", "Our own script averages the atoms' charges, and gives any maximum of the density on a bond between two like atoms of a non-metal or metalloid to those atoms.", "The remaining notes are on the crystal's structure and ground state.", "r²SCAN can choose the wrong magnetic order, or give one to a crystal that really has none."], "caution": "The crystal's structure or ground state is in some doubt; see the notes after the results.", "structure": {"cell": {"a": 9.325, "c": 4.532}, "sites": [["Rb", "2c", "1/3", "2/3", 0.25], ["Cr", "6h", 0.033, 0.2005, 0.25], ["Se", "6h", 0.338, 0.2817, 0.25]], "relaxed_in": "r²SCAN", "starting_structure": "a guess, made by putting other elements into another crystal's structure, and relaxing or resizing it with learned potentials"}, "values": {"mean_charges_e": {"Rb": 0.83, "Cr": 0.82, "Se": -1.09}, "mean_basin_volumes_Å3": {"Rb": 28.5, "Cr": 13.4, "Se": 34.0}}, "ground_state": {"method": "r²SCAN", "program": "our DFT code", "energy_above_hull_meV_per_atom": 0, "magnetic_order": "antiferromagnetic"}, "notes_on_the_results": {"notes": ["The remaining notes are on the crystal's structure and ground state.", "Without a U, the gap in r²SCAN of a compound with moments on an open d shell can be several times too narrow."]}, "run_times": {"this_property": ["Our DFT code, r²SCAN single point with Bader charges (14 atoms, 128 k-points, spin-polarised): 2.8 min on 4 vCPUs (Intel Xeon)."]}}